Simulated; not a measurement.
{"reaction": "Pt(MeCp)(CH3)3 + CH3CH2OH → Pt(CH3CH2O)(MeCp)(CH3)2 + CH4", "what": "Protolysis in the gas: the CH3CH2O of CH3CH2OH takes the place of CH3 on Pt, and that leaves with its H.", "abbreviations": {"MeCp": "methylcyclopentadienyl, C6H7"}, "about": "One reaction of two uncharged molecules in the gas. The first is a precursor for atomic layer or chemical vapour deposition, a fragment of one or the product of its earlier exchanges, and the other a co-reactant, etchant, by-product or radical that it may meet. Such reactions run where doses overlap, and are only analogues of those on a surface. The reaction was listed by rule, so the same pair may react faster in another way, and its molecules may never have been made. Each is taken as a monomer, though some, such as BH3 and many of Al's, dimerise. Formulas show which atoms are joined, and no multiple bonds.", "method": {"program": "PySCF 2.15.1, in Gaussian basis sets with density fitting. Elements beyond Kr have scalar-relativistic core potentials, and lighter ones no relativity.", "search": "The learned potential OrbMol-v2 searched each molecule's shapes, conformers and spins. It sought the path from random guesses with the bonds half made, and by drawing the free molecules together, and followed each saddle down on both sides. Isomers of one complex are taken to interconvert freely.", "structures": "The lowest few forms of each molecule and the lowest path's saddles were relaxed in ωB97X-D3(BJ), in def2-TZVP with def2-SVP on C and H. So were that path's intermediates, and the reactants' complex and the deepest one where the potential binds them by over 34 kJ/mol, in one whole spin. That functional also gave the harmonic vibrations (by finite differences), the dipoles, the Mayer bond orders and the Hirshfeld charges, whose free atoms are spherical, spin-restricted Hartree–Fock ones.", "energies": "Single points on those structures in def2-TZVPD, with no counterpoise correction. ωB97M-V is the main method, and each molecule has the spin that is lowest in it. Open shells are unrestricted, and so is a singlet saddle, pair's complex or molecule with a partly filled d shell, where ωB97X-D3(BJ) finds that lower. Those states were tested for stability only in that functional, from which the others start. The d⁰ molecules of Cr, Ru and Os were tested too, unless a doubt says otherwise, but are taken as open shells only where all four functionals prefer that by 8 kJ/mol or more, since exact exchange favours it. Other singlet molecules are restricted and untested. r²SCAN has no exact exchange, and usually puts barriers too low. Spin–orbit coupling is left out, but for the levels of free O, OH and halogen atoms, which are from separate first-order PBE0 runs in our DFT code.", "thermal_terms": "Ideal gases at 1 bar, of rigid rotors with unscaled harmonic vibrations, each in one conformer. The entropy of modes under about 100 cm⁻¹ is damped by Grimme's formula. All the methods share these terms.", "rates": "Transition-state theory from the free reactants over each saddle, with Eckart's tunnelling. That is in series with their meeting, as hard spheres 5 Å across, and with the products' parting, by detailed balance with such a meeting (or for a single product, with its falling apart at kT/h). They're forward rates, in the limit of high pressure, with any complex in a steady state. An error of 10 kJ/mol changes one eightfold at 300 °C. The shared entropies' error can be tenfold too, and isn't in the spread."}, "known_errors": ["Against measurements on small molecules, ωB97M-V missed three of our five marks. Its reaction enthalpies are off by 7 kJ/mol on average (8%) in 27 cases with no transition metal, which passed, and by 20 (24%) in 14 with one, which missed. Its 16 rates of abstraction are off threefold on average, which passed. Its 12 other rates are off twentyfold, and their changes between like cases by 106%, which missed. The worst are its only two of transition metals: Ti(NMe2)4 with NH3 is ten million times too slow, for no known reason, and Fe(CO)4 with H2, which changes spin, 20,000 times too fast. Its 20 activation energies are off by 7 kJ/mol (42%), which missed. In that order CCSD(T), which lacks that Ti case, is off by 6%, 16%, elevenfold, eightfold and 21%. Four more cases have no calculated rate. Nearly all the rates are of silanes and germanes, and none is of Mo, W, Ru, Rh or Ir, nor of an exchange between centres, a silylation, an addition to an oxo or a transfer of O.", "In 47 random cases with a rate, most of them small, a separate search from other random starts gave one over ten times higher in 1 (2%), by 300,000 times, and over ten times lower in 2.", "DFT refines only the potential's lowest saddle for a stage, unless that fails. "], "molecules": {"Pt(MeCp)(CH3)3": {"spin": "singlet", "reacting_bonds": ["Pt–C 2.05 Å, order 0.95"], "charges_e": ["Pt +0.49"], "dipole_D": 1.75, "symmetry_number": 1}, "CH3CH2OH": {"spin": "singlet", "reacting_bonds": ["H–O 0.96 Å, order 0.98"], "dipole_D": 1.66, "symmetry_number": 1}, "Pt(CH3CH2O)(MeCp)(CH3)2": {"spin": "singlet", "reacting_bonds": ["Pt–O 2.00 Å, order 0.70"], "charges_e": ["Pt +0.55"], "dipole_D": 3.26, "symmetry_number": 1}, "CH4": {"spin": "singlet", "reacting_bonds": ["H–C 1.10 Å, order 1.00"], "dipole_D": 0.0, "symmetry_number": 12}}, "reaction_enthalpy_at_298_K_kJ_mol": {"ωB97M-V": 21.7, "PW6B95-D3(BJ)": 15.8, "PBE0-D3(BJ)": 22.8, "r²SCAN-D4": 6.3, "range": "16.5 kJ/mol, 99% of their mean size", "signs": "agree"}, "of_which_zero_point_kJ_mol": -3.3, "reaction_entropy_at_298_K_J_mol_K": -42.4, "ωB97M-V_reaction_free_energy_at_1_bar_kJ_mol": {"100 °C": 37.6, "200 °C": 41.8, "300 °C": 46.1, "400 °C": 50.3}, "paths": [{"whole_spin": "singlet", "tries": 200, "path": "The lowest found. A lower one may exist.", "stages": [{"saddle_between": "the reactants' complex and the products' complex, by descents on the potential, whose saddle is like this one", "imaginary_mode_cm-1": "1334i", "enthalpy_over_the_free_reactants_at_298_K_kJ_mol": {"ωB97M-V": 177.1, "PW6B95-D3(BJ)": 175.7, "PBE0-D3(BJ)": 162.1, "r²SCAN-D4": 140.6, "range": "36.5 kJ/mol, 22% of their mean size", "signs": "agree"}, "of_which_zero_point_kJ_mol": -9.5, "entropy_at_298_K_J_mol_K": -176.2, "parting": ["Pt–C 2.35 Å, order 0.43", "H–O 1.30 Å, order 0.35"], "forming": ["Pt–O 2.17 Å, order 0.36", "H–C 1.35 Å, order 0.54"], "charge_on_the_first_reactants_atoms_e": 0.18, "structure_Å": "Pt 0.00 0.00 0.00; C -1.19 0.76 -1.46; H -0.64 1.17 -2.32; H -1.84 1.55 -1.05; H -1.84 -0.06 -1.82; C -1.61 0.05 1.71; H -1.95 -0.76 2.37; H -1.68 1.01 2.25; H -2.34 0.07 0.88; C 0.54 1.87 0.48; H -0.36 2.47 0.67; H 1.12 2.31 -0.34; H 1.15 1.78 1.39; C 3.61 0.23 0.00; H 4.58 -0.25 0.22; H 3.81 1.15 -0.59; H 3.16 0.53 0.95; C 2.70 -0.70 -0.73; C 2.77 -2.06 -0.77; H 3.54 -2.68 -0.29; C 1.62 -2.58 -1.52; H 1.43 -3.64 -1.71; C 0.87 -1.54 -1.97; H 0.00 -1.60 -2.62; C 1.45 -0.27 -1.43; H 1.54 0.59 -2.11; C 2.35 -2.32 2.89; H 2.34 -1.75 3.83; H 3.23 -1.99 2.30; H 2.48 -3.39 3.13; C 1.08 -2.08 2.10; H 0.20 -2.44 2.68; H 1.10 -2.66 1.17; O 0.93 -0.70 1.83; H -0.33 -0.35 1.87"}]}], "rates": {"°C": [100, 200, 300, 400], "log10_rate_constant_cm3_per_molecule_and_s": {"ωB97M-V": [-39.8, -34.7, -31.3, -28.8], "PW6B95-D3(BJ)": [-39.6, -34.6, -31.2, -28.7], "PBE0-D3(BJ)": [-37.7, -33.1, -29.9, -27.7], "r²SCAN-D4": [-34.7, -30.7, -28.0, -26.0], "range": [5.1, 4.0, 3.3, 2.8]}, "ωB97M-V_log10_chance_per_collision": [-30.4, -25.3, -21.9, -19.5], "ωB97M-V_limited_at_300_°C_by": "a saddle", "ωB97M-V_tunnelling_factor_at_the_highest_saddle": [4.2, 2.2, 1.7, 1.4]}, "run_times": ["search over shapes, conformers and spins, with the learned potential OrbMol-v2, 2 runs (26 to 30 atoms): 144 to 410 s each on 16 vCPUs (AMD EPYC).", "ωB97X-D3(BJ) relaxations and vibrations, and single points in four functionals, in PySCF (26 atoms): 2,424 s on 8 vCPUs (Intel Xeon).", "search over shapes, conformers and spins, with the learned potential OrbMol-v2, 2 runs (5 to 9 atoms): 9 to 20 s each on 4 vCPUs (Intel Xeon).", "ωB97X-D3(BJ) relaxations and vibrations, and single points in four functionals, in PySCF, 2 runs (5 to 9 atoms): 15 to 112 s each on 4 vCPUs (AMD EPYC, Intel Xeon).", "ωB97X-D3(BJ) relaxations and vibrations, and single points in four functionals, in PySCF (30 atoms): 4,844 s on 16 vCPUs (AMD EPYC).", "search for a reaction's path, with the learned potential OrbMol-v2, 2 runs (35 atoms): 2,682 to 3,073 s each on 16 vCPUs (AMD EPYC).", "ωB97X-D3(BJ) saddle search and vibrations, and single points in four functionals, in PySCF (35 atoms): 7,695 s on 16 vCPUs (Intel Xeon)."]}